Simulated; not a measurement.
{"formula": "Cs6AtBr5", "space_group": "C2/m", "property": "Bader charges", "method": {"name": "r²SCAN+rVV10, with Bader's analysis of the density", "program": "our DFT code", "known_error": "In our tests on over 100 crystals, our DFT code's and VASP's mean charges of an element differed by 0.01 e in the median, and by about 0.3 e at most, in perchlorates, where our DFT code's match a calculation with all the electrons."}, "notes": ["A Bader charge is not an oxidation state: in a salt it's usually smaller, and in an alloy it also counts how the atoms share the space.", "Our own script averages the atoms' charges, and gives any maximum of the density on a bond between two like atoms of a non-metal or metalloid to those atoms.", "The values leave out spin–orbit coupling.", "The remaining notes are on the crystal's structure and ground state.", "Nearly all the compounds of At from which the hull is built are copies of like elements' compounds, so a missing competing phase is likelier than usual.", "Spin–orbit coupling, left out unless a result names it, is strong in At. In our r²SCAN tests it raised four astatides' formation energies by 0.2 eV per At atom, lowered KAtF₄'s by as much, and narrowed the astatides' gaps by up to 0.9 eV.", "The gap in r²SCAN+rVV10 is typically 20 to 30% too narrow, by our tests.", "With spin–orbit coupling a gap in r²SCAN+rVV10 is usually too narrow, so it needn't be nearer the real one than the gap without."], "structure": {"cell": {"a": 8.976, "b": 15.542, "c": 8.969, "beta": 109.58}, "sites": [["Cs", "4i", 0.2635, 0, 0.7442], ["Cs", "8j", 0.239, 0.3256, 0.7413], ["At", "2a", 0, 0, 0], ["Br", "2d", 0, 0.5, 0.5], ["Br", "4g", 0, 0.3319, 0], ["Br", "4h", 0, 0.1607, 0.5]], "relaxed_in": "r²SCAN+rVV10", "starting_structure": "a guess, made by putting other elements into another crystal's structure, with its cell estimated from like compounds, by learned potentials and a fit to DFT's volumes"}, "values": {"mean_charges_e": {"Cs": 0.83, "At": -0.77, "Br": -0.84}, "mean_basin_volumes_Å3": {"Cs": 41.4, "At": 66.5, "Br": 49.4}}, "ground_state": {"method": "r²SCAN+rVV10", "program": "our DFT code", "energy_above_hull_meV_per_atom": 49, "magnetic_order": "none"}, "notes_on_the_results": {"notes": ["The basins leave out 5% of the cell, where the density is under 0.001 electrons per bohr³."]}, "run_times": {"this_property": ["Our DFT code, r²SCAN+rVV10 single point with Bader charges (12 atoms, 80 k-points): 25 s on 16 vCPUs (Intel Xeon)."]}}